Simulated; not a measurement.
{"formula": "LaGa3", "space_group": "C2/m", "property": "Bader charges", "method": {"name": "r²SCAN, with Bader's analysis of the density", "program": "our DFT code", "known_error": "In our tests on over 100 crystals, our DFT code's and VASP's mean charges of an element differed by 0.01 e in the median, and by about 0.3 e at most, in perchlorates, where our DFT code's match a calculation with all the electrons."}, "notes": ["Sites are numbered by element in the order of the structure's list, and are given only where an element's atoms differ by 0.05 e or more.", "A Bader charge is not an oxidation state: in a salt it's usually smaller, and in an alloy it also counts how the atoms share the space.", "Our own script averages the atoms' charges, and gives any maximum of the density on a bond between two like atoms of a non-metal or metalloid to those atoms.", "Electrons between the atoms, as in an electride, count as an atom's unless the density has a maximum there."], "structure": {"cell": {"a": 11.51, "b": 4.279, "c": 7.29, "beta": 106.34}, "sites": [["La", "4i", 0.1083, 0, 0.2907], ["Ga", "4i", 0.1854, 0, 0.8044], ["Ga", "4i", 0.3941, 0, 0.3977], ["Ga", "4i", 0.3991, 0, 0.042]], "relaxed_in": "r²SCAN", "starting_structure": "a guess, made by putting other elements into another crystal's structure, and relaxing or resizing it with learned potentials"}, "values": {"mean_charges_e": {"La": 1.4, "Ga": -0.47}, "charges_of_unlike_sites_e": {"Ga1": -0.31, "Ga2": -0.64, "Ga3": -0.46}, "mean_basin_volumes_Å3": {"La": 23.5, "Ga": 20.9}}, "ground_state": {"method": "r²SCAN", "program": "our DFT code", "energy_above_hull_meV_per_atom": 0, "magnetic_order": "none"}, "run_times": {"this_property": ["Our DFT code, r²SCAN single point with Bader charges (8 atoms, 576 k-points): 13 s on 16 vCPUs (AMD EPYC)."]}}